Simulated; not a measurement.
{"series": "The wires of W (bcc) along [110]", "what_changes": "the diameter, and with it the cross-section's shape and any surplus element", "about": "These values are gathered from the members' own records, and the series may have further members that aren't given here. A pair of members is compared in the methods that have both. The methods disagree on it if two put it in opposite orders, each by more than any stated margin, and it's otherwise too close to tell if one is within that margin. Signs are counted likewise. A percentage is null where the mean size is within the margin. Agreement between methods doesn't show that they're right.", "quantities": [{"quantity": "the ballistic conductance per area along [110], in 1/(fΩ m²)", "methods_and_checks": [{"for": ["0.43 nm, of W4", "0.80 nm, of W14", "1.04 nm, of W24"], "about": "Plane-wave DFT in VASP, for perfect, free-standing cuts through the crystal, relaxed in r²SCAN in their shortest repeat, and scaled to each other method's lattice. PBEsol+SOC has spin–orbit coupling. Sizes are nominal. The ballistic conductance counts the open channels at 300 K, and isn't a resistivity. It hasn't been checked against measurements."}, {"for": ["0.60 nm, of W8", "1.28 nm, of W36"], "about": "Plane-wave DFT in VASP, for perfect, free-standing cuts through the crystal, relaxed in r²SCAN in their shortest repeat, and scaled to each other method's lattice. Sizes are nominal. The ballistic conductance counts the open channels at 300 K, and isn't a resistivity. It hasn't been checked against measurements."}], "members": [{"member": "0.43 nm, of W4", "r²SCAN": 1.63, "PBEsol": 1.66, "RPBE": 1.61, "PBEsol+SOC": 1.65}, {"member": "0.60 nm, of W8", "note": "It has moments in r²SCAN, unlike the bulk in these runs. r²SCAN tends to overestimate a metal's moments, so they may be too large or spurious.", "r²SCAN": 0.876, "PBEsol": 1.18, "RPBE": 1.03}, {"member": "0.80 nm, of W14", "note": "It has moments in r²SCAN, unlike the bulk in these runs. r²SCAN tends to overestimate a metal's moments, so they may be too large or spurious. The methods differ by over half on the largest moment, which is part of their spread. In r²SCAN two starts ended in different states of the spins, and this is the lowest that we found.", "r²SCAN": 0.702, "PBEsol": 1.01, "RPBE": 0.981, "PBEsol+SOC": 0.639}, {"member": "1.04 nm, of W24", "note": "It has moments in r²SCAN, unlike the bulk in these runs. r²SCAN tends to overestimate a metal's moments, so they may be too large or spurious. In r²SCAN two starts ended in different states of the spins, and this is the lowest that we found. PBEsol's state has some spin, which PBEsol+SOC leaves out, so their difference needn't have the size, or even the sign, of spin–orbit coupling's own effect.", "r²SCAN": 0.53, "PBEsol": 0.642, "RPBE": 0.707, "PBEsol+SOC": 0.353}, {"member": "1.28 nm, of W36", "note": "It has moments in r²SCAN, unlike the bulk in these runs. r²SCAN tends to overestimate a metal's moments, so they may be too large or spurious.", "r²SCAN": 0.447, "PBEsol": 0.514, "RPBE": 0.489}], "agreement": {"margin": 0.02, "all methods": {"on_each_member's_sign": {"agree": 5, "disagree": 0}, "on_each_pair's_order": {"agree": 10, "disagree": 0}}, "PBEsol against r²SCAN": {"on_each_member's_sign": {"agree": 5, "disagree": 0}, "on_each_pair's_order": {"agree": 10, "disagree": 0}, "mean_difference": 0.164, "mean_absolute_difference_as_percent_of_the_mean_size": 19.6, "mean_absolute_difference_in_changes_between_members_as_percent_of_their_mean_size": 29.2}, "RPBE against r²SCAN": {"on_each_member's_sign": {"agree": 5, "disagree": 0}, "on_each_pair's_order": {"agree": 10, "disagree": 0}, "mean_difference": 0.126, "mean_absolute_difference_as_percent_of_the_mean_size": 16.1, "mean_absolute_difference_in_changes_between_members_as_percent_of_their_mean_size": 27.0}, "PBEsol+SOC against r²SCAN": {"on_each_member's_sign": {"agree": 3, "disagree": 0}, "on_each_pair's_order": {"agree": 3, "disagree": 0}, "mean_difference": -0.0733, "mean_absolute_difference_as_percent_of_the_mean_size": 9.1, "mean_absolute_difference_in_changes_between_members_as_percent_of_their_mean_size": 17.9}}}, {"quantity": "the excess energy over the bulk and any surplus element, for the nominal surface, in J/m²", "methods_and_checks": [{"for": ["0.43 nm, of W4", "0.80 nm, of W14", "1.04 nm, of W24"], "about": "Plane-wave DFT in VASP, for perfect, free-standing cuts through the crystal, relaxed in r²SCAN in their shortest repeat, and scaled to each other method's lattice. PBEsol+SOC has spin–orbit coupling. Sizes are nominal. The ballistic conductance counts the open channels at 300 K, and isn't a resistivity. It hasn't been checked against measurements."}, {"for": ["0.60 nm, of W8", "1.28 nm, of W36"], "about": "Plane-wave DFT in VASP, for perfect, free-standing cuts through the crystal, relaxed in r²SCAN in their shortest repeat, and scaled to each other method's lattice. Sizes are nominal. The ballistic conductance counts the open channels at 300 K, and isn't a resistivity. It hasn't been checked against measurements."}], "members": [{"member": "0.43 nm, of W4", "r²SCAN": 3.58, "PBEsol": 3.73, "RPBE": 3.11}, {"member": "0.60 nm, of W8", "note": "It has moments in r²SCAN, unlike the bulk in these runs. r²SCAN tends to overestimate a metal's moments, so they may be too large or spurious.", "r²SCAN": 3.72, "PBEsol": 3.84, "RPBE": 3.25}, {"member": "0.80 nm, of W14", "note": "It has moments in r²SCAN, unlike the bulk in these runs. r²SCAN tends to overestimate a metal's moments, so they may be too large or spurious. The methods differ by over half on the largest moment, which is part of their spread. In r²SCAN two starts ended in different states of the spins, and this is the lowest that we found.", "r²SCAN": 3.93, "PBEsol": 4.02, "RPBE": 3.44}, {"member": "1.04 nm, of W24", "note": "It has moments in r²SCAN, unlike the bulk in these runs. r²SCAN tends to overestimate a metal's moments, so they may be too large or spurious. In r²SCAN two starts ended in different states of the spins, and this is the lowest that we found. PBEsol's state has some spin, which PBEsol+SOC leaves out, so their difference needn't have the size, or even the sign, of spin–orbit coupling's own effect.", "r²SCAN": 3.9, "PBEsol": 3.97, "RPBE": 3.41}, {"member": "1.28 nm, of W36", "note": "It has moments in r²SCAN, unlike the bulk in these runs. r²SCAN tends to overestimate a metal's moments, so they may be too large or spurious.", "r²SCAN": 3.94, "PBEsol": 4.01, "RPBE": 3.46}], "agreement": {"margin": 0.03, "all methods": {"on_each_member's_sign": {"agree": 5, "disagree": 0}, "on_each_pair's_order": {"agree": 8, "disagree": 0, "too_close_to_tell": 2}}, "PBEsol against r²SCAN": {"on_each_member's_sign": {"agree": 5, "disagree": 0}, "on_each_pair's_order": {"agree": 8, "disagree": 0, "too_close_to_tell": 2}, "mean_difference": 0.1, "mean_absolute_difference_as_percent_of_the_mean_size": 2.6, "mean_absolute_difference_in_changes_between_members_as_percent_of_their_mean_size": 22.6}, "RPBE against r²SCAN": {"on_each_member's_sign": {"agree": 5, "disagree": 0}, "on_each_pair's_order": {"agree": 8, "disagree": 0, "too_close_to_tell": 2}, "mean_difference": -0.48, "mean_absolute_difference_as_percent_of_the_mean_size": 12.6, "mean_absolute_difference_in_changes_between_members_as_percent_of_their_mean_size": 6.5}}}]}